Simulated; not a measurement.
{"formula": "CrPoCl", "space_group": "Pmmn", "property": "magnetic ground state among collinear orders", "method": {"name": "r²SCAN+rVV10", "program": "dft", "known_error": "On oxides and halides that come out as metals without a U in our tests, it told rightly whether a magnet has a net moment or is an antiferromagnet in 25 of 44, and gave moments to 32 of 38 that have no magnetic order."}, "notes": ["The moments are spins alone, and a site's is that within a sphere whose radius is about 0.4 of its atom's shortest bond.", "The values with spin–orbit coupling rest on a further run, with no atom moved and the spins started along c. All the others leave it out.", "Nearly all the compounds of Po from which the hull is built are copies of like elements' compounds, so a missing competing phase is likelier than usual.", "Plain r²SCAN's moments in the antiferromagnetic metals that we tested were about right where the measured ones are large, but 1 to 2 μB too high where those are about 2 μB or less. Plain r²SCAN also gives moments, small or large, to many metals that have no magnetic order.", "Without a U, r²SCAN+rVV10 can turn an insulating oxide or halide with moments into a metal.", "r²SCAN's large moments on Cr made several metals' volumes over 5% too large in our tests."], "caution": "Some of these results are doubtful; see the notes after them.", "structure": {"origin_choice": 2, "cell": {"a": 3.519, "b": 5.817, "c": 7.578}, "sites": [["Cr", "2a", 0.25, 0.25, 0.1668], ["Po", "2b", 0.25, 0.75, 0.1269], ["Cl", "2b", 0.25, 0.75, 0.6237]], "relaxed_in": "r²SCAN+rVV10", "starting_structure": "a guess, made by putting other elements into a structure that a learned potential had relaxed, and scaling its cell"}, "values": {"magnetic_order": "antiferromagnetic", "kind_of_order_is_decided_in_this_method": true, "net_moment_μB_per_formula_unit": 0.0, "site_moments_μB": {"Cr": [3.17, -3.17, 3.15, -3.15], "Po": [0.19, -0.19, 0.08, -0.08]}, "with_spin_orbit": {"sizes_of_spin_moments_μB": {"Cr": 3.2, "Po": {"from": 0.07, "to": 0.18}}}, "without_it_on_the_same_k_points": {"sizes_of_spin_moments_μB": {"Cr": 3.16, "Po": {"from": 0.08, "to": 0.2}}}, "list_of_orders": [{"order": "parallel spins", "energy_meV_per_magnetic_atom": 0}, {"order": "the ground state's order (spins opposed in half of the Cr–Cr pairs at 3.55 Å, 1/4 at 4.22 Å, none at 5.82 Å and 1/4 at 6.11 Å)", "energy_meV_per_magnetic_atom": 0.6}, {"order": "spins opposed in none of the Cr–Cr pairs at 3.55 Å, none at 4.22 Å, none at 5.82 Å and all at 6.11 Å", "energy_meV_per_magnetic_atom": 1.1}, {"order": "spins opposed in all of the Cr–Cr pairs at 3.55 Å, half at 4.22 Å, none at 5.82 Å and half at 6.11 Å", "energy_meV_per_magnetic_atom": 32}]}, "ground_state": {"method": "r²SCAN+rVV10", "program": "dft", "energy_above_hull_meV_per_atom": 37}, "notes_on_the_results": {"notes": ["By their coarse meshes of k-points, the list's energies can be several meV off.", "Another structure of this formula, one built by analogy with a form of CrTeCl, in space group P3m1, lies 24 meV per atom below the crystal.", "Spins are opposed in half of the Cr–Cr pairs at 3.52 Å and in 1/4 at 4.24 Å. The spins form (101) layers 3.2 Å apart, two up and two down.", "This is the lowest state found from 13 collinear starts. The list's distances and energies, per Cr, are from rougher runs with fewer k-points, on the structure relaxed from parallel spins. With the two compared states relaxed and with the full k-points, this state lies 4.8 meV per Cr below parallel spins. The list leaves out further states, from +39 up.", "By our own fit to the orders' energies, the couplings compete. So a non-collinear order, which this search leaves out, may be lower.", "In its magnetic order, a distortion shifts atoms by up to 0.04 Å, which is averaged out in the structure that is given."]}}